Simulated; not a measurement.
{"formula": "Y3NiPt2", "space_group": "P2_1/m", "property": "Bader charges", "method": {"name": "r²SCAN, with Bader's analysis of the density", "program": "our DFT code", "known_error": "In our tests on over 100 crystals, our DFT code's and VASP's mean charges of an element differed by 0.01 e in the median, and by about 0.3 e at most, in perchlorates, where our DFT code's match a calculation with all the electrons."}, "notes": ["Sites are numbered by element in the order of the structure's list, and are given only where an element's atoms differ by 0.05 e or more.", "A Bader charge is not an oxidation state: in a salt it's usually smaller, and in an alloy it also counts how the atoms share the space.", "Our own script averages the atoms' charges, and gives any maximum of the density on a bond between two like atoms of a non-metal or metalloid to those atoms.", "Electrons between the atoms, as in an electride, count as an atom's unless the density has a maximum there.", "The values leave out spin–orbit coupling."], "structure": {"cell": {"a": 5.533, "b": 4.368, "c": 10.766, "beta": 97.45}, "sites": [["Y", "2e", 0.0893, 0.25, 0.2848], ["Y", "2e", 0.2395, 0.25, 0.9545], ["Y", "2e", 0.389, 0.25, 0.6223], ["Ni", "2e", 0.717, 0.25, 0.8605], ["Pt", "2e", 0.5643, 0.25, 0.1885], ["Pt", "2e", 0.8534, 0.25, 0.5325]], "relaxed_in": "r²SCAN", "starting_structure": "a guess, made by putting other elements into another crystal's structure, and relaxing or resizing it with learned potentials"}, "values": {"mean_charges_e": {"Y": 1.67, "Ni": -1.2, "Pt": -1.91}, "charges_of_unlike_sites_e": {"Y1": 1.68, "Y2": 1.61, "Y3": 1.72, "Pt1": -2.02, "Pt2": -1.79}, "mean_basin_volumes_Å3": {"Y": 15.7, "Ni": 22.6, "Pt": 29.6}}, "ground_state": {"method": "r²SCAN", "program": "our DFT code", "energy_above_hull_meV_per_atom": 0, "magnetic_order": "none"}, "run_times": {"this_property": ["Our DFT code, r²SCAN single point with Bader charges (12 atoms, 360 k-points): 19 s on 16 vCPUs (AMD EPYC)."]}}